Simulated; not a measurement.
{"film": "amorphous In–Zn oxide (In:Zn = 1:3)", "defect": "an oxygen vacancy", "series": "Oxygen vacancies in amorphous In–Zn oxide (In:Zn = 1:3), from site to site", "method": "Plane-wave PAW DFT in our DFT code, at the one k-point (¼, ¼, ¼) and at the film's own fixed lattice. r²SCAN found the structures, with the middle of a smooth cutoff at 330 eV in the searches and then at 540 eV. HSE06, DD-PBE0 and HISS are single points at those structures, at 510 eV. DD-PBE0 has 1/ε∞ = 0.252 of exact exchange, by the film's calculated ε∞, and HISS is a double range-separated hybrid. An even number of electrons was relaxed without spin, and then tested for a lower magnetic state in r²SCAN, but in the hybrids only at saddles with a narrow gap. \"HSE06, relaxed\" is no single point, but has each structure converged again in HSE06. At each charge DFT relaxed starting structures about the site, and for a full shell that stayed there a learned potential proposed more. The lowest form at the site was taken, which needn't be the lowest in the cell. Where hops were searched, it then settled, step by step, into any lower minimum that it reaches with its electrons kept, either over less than 0.2 eV or, if that minimum is no hop away, by a way no higher than its lowest hop. Values are for the settled form unless they say otherwise. A vacancy lies at that O site of the perfect film which is left over when all O are matched to those by the least movement, so it can move while trapped electrons stay on some of the same metals. An ionised one often settles at another site, and its main level then includes that move. Annealing, which wasn't done, would let an ionised one find lower sites and the glass close up further about it, and so raise its levels. A hop moves an O or H by over 1.5 Å to another site, or changes what an H is bonded to. It keeps any trapped electrons at every minimum and saddle on its way, and in r²SCAN has a barrier back of at least 0.15 eV. Its barrier is r²SCAN's highest saddle over the start, with no zero-point energy or correction for images. Where it has several, those within 0.1 eV of that one were tested too, and some lower ones, as where its prefactor is large. Its rate adds the waiting time over any of them that lengthens the wait by a quarter or more in some method. An untested one may still be the slowest. A rate is along that one way, and counts no time in any minimum but the start. A hop's end may fall further. A single hop may be undone, so these aren't the activation energies of diffusion. Climbing-image nudged elastic bands (NEBs) ran towards the likeliest neighbouring minima. A saddle was sought at each hump, and any that converged was relaxed down both sides, until saddles, or NEBs with no hump, joined the two ends, or a few rounds had run. The lowest hops found are given, with each sort of end in turn. Rates are from harmonic transition-state theory with quantum modes and no thermal expansion, times Skodje and Truhlar's tunnelling factor for a parabolic barrier. A prefactor is one saddle's rate divided by exp(−barrier/kT), so it includes the zero-point energy, which the barrier leaves out. Every method's rate has r²SCAN's prefactor, in which any other mode within 15 cm⁻¹ of zero counts as 15. The modes are the whole cell's, at the lower cutoff. Structures and charges are r²SCAN's. In, Ga and Zn count as bonded to O within 2.65, 2.35 and 2.5 Å, and to H within 2.45, 2.2 and 2.25. A bond to O is broken or made if it passes that by 0.15 Å on both sides. Coordinates are in Å from the O, the vacant site, the H or the middle of two H.", "film's_making": "The film is modelled by 7 cubic, periodic and stoichiometric cells of 153 atoms, with no surface and no hydrogen of their own. A learned potential cooled each from a melt, at 30 K/ps from 1,900 to 700 K, at no pressure. Most compositions were cooled more slowly, but those like this one then tend to crystallise. 3 more of this film's cells were dropped for beginning to crystallise. r²SCAN relaxed the cells to zero pressure, though a cube keeps a shear stress of about 1 GPa, and aged them: it put a vacancy (neutral, and +2) or a proton at each O, or a hydride beside each metal atom, relaxed, undid that and relaxed again, and kept any form that was over 0.04 eV lower with no O–O or metal–metal bond. A wider search can still find lower ones. A sputtered or ALD film isn't made so, and its structure may differ.", "known_errors": "At 34 sites r²SCAN's search was repeated with twice the effort and another seed. Of their 50 lowest barriers, 37 stayed within 0.05 eV. The rest moved by a median of 24%, and three several-fold, mostly as the defect began in another form. At the full cutoff and with opposite finite differences, 12 hops' r²SCAN prefactors moved by 0.08 of a decade (root mean square; 20%), but the harmonic approximation itself wasn't tested. Converged again in cells eight times as large, in r²SCAN at the lower cutoff, 61 barriers moved by 0.10 eV (root mean square; 12% of their mean), and most where the defect rearranges the film widely. Nine more had saddles whose filled level lay over r²SCAN's conduction edge or within 0.3 eV of it, and at least four of those ionised. Even with their electrons kept at the defect, the nine fell by 25% on average (17% in HSE06 at those structures), and two by over 75%. At the same structures, 31 r²SCAN barriers differed in VASP by 0.05 eV (root mean square; 6%). Against the RPA at the same structures, 36 barriers of defects with H were on average 12% lower in r²SCAN, and 7 to 8% in HSE06 and DD-PBE0, while HISS's scattered by 12%. For 24 of bare vacancies, the root mean square difference was 5% in HSE06 and DD-PBE0, 10% in r²SCAN and 14% in HISS. ", "lab_check": "We found no measured barrier or rate that is known to be this defect's, so these values are unchecked. Models of films' anneals and transistors' drift that were built on like calculations have missed their tests against measurements.", "cell": {"atoms": "In18 Zn54 O81", "side_Å": 12.35, "film's_density_g/cm³": 6.03}, "site": "cell 1, site 89 (InZn3), an O that was chosen at random, apart from its cell's others", "charges": [{"charge": "+2", "start": {"vacant_O_site_in_the_perfect_film": {"its_metals_(and_how_many_O_each_has)": "Zn at 1.93 Å (4 O), Zn at 2.02 Å (4 O), Zn at 2.03 Å (4 O), In at 2.11 Å (5 O)", "Bader_charge_e": -1.28, "electron's_potential_energy_over_the_mean_at_O_eV": -0.46}}, "search": "13 relaxations at neighbouring places, 36 NEBs and 35 saddles", "hops": [{"hop": "the vacancy moves", "saddles_on_the_way": 3, "at_the_highest": "a rearrangement on the way", "film's_change": {"furthest_move": "O by 2.57 Å", "move_over_0.5_Å": "3 O and 6 Zn", "bonds_broken": "2 In–O and 8 Zn–O", "bonds_made": "2 In–O and 5 Zn–O"}, "saddle": {"its_unstable_mode_moves_most": "O", "moving_O's_metals": "Zn at 2.04 Å (4 O), Zn at 2.15 Å (4 O), In at 2.16 Å (6 O), Zn at 2.41 Å (4 O), Zn at 2.46 Å (4 O)", "atoms_within_3.5_Å_of_the_moving_O_xyz": "O 0.00 0.00 0.00; Zn 1.68 -1.01 0.54; Zn -0.54 1.74 1.14; In -1.95 -0.17 -0.92; Zn -0.52 -0.75 2.23; Zn 0.69 1.05 -2.11; O -2.37 1.07 1.05; O -1.31 1.63 -2.05; Zn 2.23 2.05 0.26; O 0.50 3.02 0.15; O 1.29 -0.95 2.64; O 3.04 0.34 0.80; O -1.62 -2.22 1.77; Zn -0.45 -3.21 0.61; O 1.50 -2.97 0.65; O 2.52 1.57 -1.67; O -1.69 -1.02 -2.87", "imaginary_wavenumber_cm⁻¹": 108}, "end": {"metals_about_the_emptied_site": "InZn3"}, "end_over_the_start_eV": {"r²SCAN": 0.07, "HSE06": -0.05, "DD-PBE0": -0.05, "HISS": -0.28, "HSE06, relaxed": -0.05}, "barrier_eV": {"r²SCAN": 0.39, "HSE06": 0.39, "DD-PBE0": 0.4, "HISS": 0.44, "HSE06, relaxed": 0.38}, "barrier's_range_across_methods": {"eV": 0.07, "percent_of_their_mean": 17}, "zero-point_change_eV": -0.03, "other_saddles_that_slow_it": [{"over_r²SCAN's_highest_eV": {"r²SCAN": -0.01, "HSE06": -0.11, "DD-PBE0": -0.11, "HISS": -0.23}, "imaginary_wavenumber_cm⁻¹": 51, "zero-point_change_eV": 0.01, "prefactor_THz": {"100 °C": 0.93, "250 °C": 1.0, "400 °C": 1.1}}, {"over_r²SCAN's_highest_eV": {"r²SCAN": -0.1, "HSE06": -0.2, "DD-PBE0": -0.2, "HISS": -0.29}, "imaginary_wavenumber_cm⁻¹": 62, "zero-point_change_eV": -0.01, "prefactor_THz": {"100 °C": 5.4, "250 °C": 5.5, "400 °C": 5.6}}], "rates": {"100 °C": {"prefactor_THz": 16.0, "log10_of_the_rate_per_second": {"r²SCAN": 6.8, "HSE06": 7.7, "DD-PBE0": 7.6, "HISS": 7.2, "HSE06, relaxed": 7.9}, "range_in_decades": 1.1}, "250 °C": {"prefactor_THz": 15.0, "log10_of_the_rate_per_second": {"r²SCAN": 8.3, "HSE06": 9.0, "DD-PBE0": 9.0, "HISS": 8.9, "HSE06, relaxed": 9.2}, "range_in_decades": 0.9}, "400 °C": {"prefactor_THz": 15.0, "log10_of_the_rate_per_second": {"r²SCAN": 9.1, "HSE06": 9.7, "DD-PBE0": 9.7, "HISS": 9.7, "HSE06, relaxed": 9.8}, "range_in_decades": 0.7}}, "notes": ["Its rates count the other saddles given too, while the barrier and the prefactor beside them are those of r²SCAN's highest alone. A height over it is from single points at both saddles, as the search left them, with spin tested only at a narrow gap. Relaxed HSE06 takes HSE06's."]}, {"hop": "the vacancy moves", "saddles_on_the_way": 2, "at_the_highest": "a rearrangement on the way", "film's_change": {"furthest_move": "O by 1.82 Å", "move_over_0.5_Å": "2 O and 5 Zn", "bonds_broken": "2 In–O and 5 Zn–O", "bonds_made": "1 In–O and 4 Zn–O"}, "saddle": {"its_unstable_mode_moves_most": "O", "moving_O's_metals": "Zn at 1.92 Å (4 O), Zn at 1.95 Å (4 O), In at 2.04 Å (5 O)", "atoms_within_3.5_Å_of_the_moving_O_xyz": "O 0.00 0.00 0.00; Zn -1.65 0.25 0.94; Zn 1.33 1.30 -0.58; In -0.10 -2.02 -0.21; O 1.92 -1.92 0.57; Zn 1.91 -0.37 2.08; O -2.56 -1.34 0.08; O 2.48 1.13 1.01; O -2.55 1.45 -0.40; O 0.26 2.98 -0.50; Zn -1.34 2.68 0.54; O 0.07 -2.71 -2.15; Zn -0.48 0.64 -3.39", "imaginary_wavenumber_cm⁻¹": 84}, "end": {"metals_about_the_emptied_site": "InZn3"}, "end_over_the_start_eV": {"r²SCAN": 0.37, "HSE06": 0.33, "DD-PBE0": 0.33, "HISS": 0.28, "HSE06, relaxed": 0.33}, "barrier_eV": {"r²SCAN": 0.58, "HSE06": 0.53, "DD-PBE0": 0.53, "HISS": 0.46, "HSE06, relaxed": 0.51}, "barrier's_range_across_methods": {"eV": 0.12, "percent_of_their_mean": 22}, "zero-point_change_eV": 0.02, "rates": {"100 °C": {"prefactor_THz": 2.1, "log10_of_the_rate_per_second": {"r²SCAN": 4.5, "HSE06": 5.2, "DD-PBE0": 5.2, "HISS": 6.1, "HSE06, relaxed": 5.4}, "range_in_decades": 1.6}, "250 °C": {"prefactor_THz": 2.5, "log10_of_the_rate_per_second": {"r²SCAN": 6.8, "HSE06": 7.3, "DD-PBE0": 7.3, "HISS": 7.9, "HSE06, relaxed": 7.4}, "range_in_decades": 1.1}, "400 °C": {"prefactor_THz": 2.7, "log10_of_the_rate_per_second": {"r²SCAN": 8.1, "HSE06": 8.5, "DD-PBE0": 8.5, "HISS": 9.0, "HSE06, relaxed": 8.6}, "range_in_decades": 0.9}}}, {"hop": "the vacancy moves", "saddles_on_the_way": 5, "at_the_highest": "a rearrangement on the way", "film's_change": {"furthest_move": "O by 2.87 Å", "move_over_0.5_Å": "8 O, 11 Zn and 2 In", "bonds_broken": "4 In–O and 10 Zn–O", "bonds_made": "4 In–O and 13 Zn–O"}, "saddle": {"its_unstable_mode_moves_most": "Zn", "moving_O's_metals": "Zn at 1.88 Å (4 O), Zn at 1.90 Å (4 O), Zn at 1.91 Å (4 O)", "atoms_within_3.5_Å_of_the_moving_O_xyz": "O 0.00 0.00 0.00; Zn 0.35 1.84 0.20; Zn 0.64 -0.23 -1.78; Zn -1.68 -0.62 0.66; Zn 0.37 -0.91 2.53; In 0.29 -2.92 -0.11; O 1.58 -1.94 -1.55; O -1.77 -2.38 -0.18; O 1.23 -2.23 1.60; O -0.69 2.44 1.80; O 2.00 2.15 1.23; O -1.60 -0.77 2.67; O -0.08 2.87 -1.48; O -3.19 0.57 0.61; O -0.67 -0.71 -3.17", "imaginary_wavenumber_cm⁻¹": 71}, "end": {"metals_about_the_emptied_site": "Zn4"}, "end_over_the_start_eV": {"r²SCAN": -0.75, "HSE06": -0.85, "DD-PBE0": -0.85, "HISS": -0.89, "HSE06, relaxed": -0.85}, "barrier_eV": {"r²SCAN": 0.81, "HSE06": 0.77, "DD-PBE0": 0.77, "HISS": 0.68, "HSE06, relaxed": 0.77}, "barrier's_range_across_methods": {"eV": 0.13, "percent_of_their_mean": 17}, "zero-point_change_eV": 0.01, "other_saddles_that_slow_it": [{"over_r²SCAN's_highest_eV": {"r²SCAN": -0.02, "HSE06": -0.09, "DD-PBE0": -0.09, "HISS": -0.17}, "imaginary_wavenumber_cm⁻¹": 57, "zero-point_change_eV": 0.03, "prefactor_THz": {"100 °C": 300.0, "250 °C": 420.0, "400 °C": 490.0}}, {"over_r²SCAN's_highest_eV": {"r²SCAN": -0.06, "HSE06": -0.09, "DD-PBE0": -0.09, "HISS": -0.11}, "imaginary_wavenumber_cm⁻¹": 36, "zero-point_change_eV": 0.01, "prefactor_THz": {"100 °C": 40.0, "250 °C": 48.0, "400 °C": 52.0}}, {"over_r²SCAN's_highest_eV": {"r²SCAN": -0.18, "HSE06": -0.25, "DD-PBE0": -0.25, "HISS": -0.29}, "imaginary_wavenumber_cm⁻¹": 35, "zero-point_change_eV": 0.03, "prefactor_THz": {"100 °C": 9.8, "250 °C": 13.0, "400 °C": 14.0}}], "rates": {"100 °C": {"prefactor_THz": 170.0, "log10_of_the_rate_per_second": {"r²SCAN": 2.9, "HSE06": 3.7, "DD-PBE0": 3.7, "HISS": 5.0, "HSE06, relaxed": 3.7}, "range_in_decades": 2.0}, "250 °C": {"prefactor_THz": 210.0, "log10_of_the_rate_per_second": {"r²SCAN": 6.0, "HSE06": 6.7, "DD-PBE0": 6.6, "HISS": 7.6, "HSE06, relaxed": 6.7}, "range_in_decades": 1.6}, "400 °C": {"prefactor_THz": 230.0, "log10_of_the_rate_per_second": {"r²SCAN": 7.7, "HSE06": 8.2, "DD-PBE0": 8.2, "HISS": 9.0, "HSE06, relaxed": 8.3}, "range_in_decades": 1.3}}, "notes": ["Its rates count the other saddles given too, while the barrier and the prefactor beside them are those of r²SCAN's highest alone. A height over it is from single points at both saddles, as the search left them, with spin tested only at a narrow gap. Relaxed HSE06 takes HSE06's."]}], "notes": ["The search also has a saddle that r²SCAN converged from a structure to which HSE06 had carried a higher one."]}, {"charge": "0", "start": {"vacant_O_site_in_the_perfect_film": {"its_metals_(and_how_many_O_each_has)": "Zn at 1.93 Å (4 O), Zn at 2.02 Å (4 O), Zn at 2.03 Å (4 O), In at 2.11 Å (5 O)", "Bader_charge_e": -1.28, "electron's_potential_energy_over_the_mean_at_O_eV": -0.46}, "trapped_electrons": {"of_the_highest_filled_level": "Zn with 3 O has 17% (and gains 0.54 e), Zn with 3 O has 14% (and gains 0.35 e), In with 5 O has 5% (and gains 0.23 e)", "closest_of_those_metals": "Zn–Zn at 2.54 Å, against 2.87 in the perfect film"}}, "search": "14 relaxations at neighbouring places, 20 NEBs and 16 saddles", "ionising": "It can give electrons to the conduction band. In r²SCAN the lowest such way found has its top 0.39 eV over the start. That is only an upper bound, and has no rate, since the band lies well over its true edge at this k-point. That way is lower than any hop that was found at this charge, so in r²SCAN it would probably ionise first.", "hops": [{"hop": "the vacancy moves", "saddles_on_the_way": 2, "film's_change": {"furthest_move": "O by 2.35 Å", "move_over_0.5_Å": "3 O and 5 Zn", "bonds_broken": "1 In–O and 5 Zn–O", "bonds_made": "5 Zn–O"}, "saddle": {"its_unstable_mode_moves_most": "O", "moving_O's_metals": "Zn at 1.84 Å (4 O), Zn at 1.86 Å (3 O), Zn at 2.17 Å (5 O)", "atoms_within_3.5_Å_of_the_moving_O_xyz": "O 0.00 0.00 0.00; Zn -0.46 1.69 0.54; Zn -0.51 -1.43 1.07; Zn 1.90 0.50 -0.93; O 1.09 2.24 -0.64; Zn 1.77 -0.69 1.75; O 1.57 -1.27 -1.76; O -1.92 -2.11 -0.18; O -0.13 1.58 2.59; In 0.98 -2.94 -0.53; O 3.06 0.24 0.71; Zn 0.52 -0.51 -3.19; O -1.64 -1.15 2.60", "imaginary_wavenumber_cm⁻¹": 141}, "end": {"trapped_electrons": {"of_the_highest_filled_level": "Zn with 3 O has 11% (and gains 0.41 e), Zn with 3 O has 10% (and gains 0.35 e), In with 4 O has 7% (and gains 0.40 e)", "closest_of_those_metals": "Zn–In at 2.58 Å, against 3.03 in the perfect film"}, "metals_about_the_emptied_site": "InZn3"}, "end_over_the_start_eV": {"r²SCAN": 1.37, "HSE06": 1.4, "DD-PBE0": 1.39, "HISS": 1.24}, "barrier_eV": {"r²SCAN": 1.63, "HSE06": 1.68, "DD-PBE0": 1.68, "HISS": 1.56}, "barrier's_range_across_methods": {"eV": 0.12, "percent_of_their_mean": 7}, "zero-point_change_eV": 0.07, "rates": {"100 °C": {"prefactor_THz": 0.4, "log10_of_the_rate_per_second": {"r²SCAN": -10.4, "HSE06": -11.1, "DD-PBE0": -11.0, "HISS": -9.5}, "range_in_decades": 1.6}, "250 °C": {"prefactor_THz": 0.59, "log10_of_the_rate_per_second": {"r²SCAN": -3.9, "HSE06": -4.4, "DD-PBE0": -4.4, "HISS": -3.3}, "range_in_decades": 1.1}, "400 °C": {"prefactor_THz": 0.7, "log10_of_the_rate_per_second": {"r²SCAN": -0.3, "HSE06": -0.8, "DD-PBE0": -0.7, "HISS": 0.1}, "range_in_decades": 0.9}}}], "notes": ["Its first way out only rearranged the O about it, while its electrons stayed on the same two metals. The search went on past such minima, and counted them as its own site.", "At the start, relaxing in HSE06 led to another structure, with a move of 0.6 Å, so that has no value."]}], "note_on_the_runs": "A run of rough relaxations has up to four, with the time of all and the steps of the longest.", "run_times": ["rough r²SCAN relaxations of a search, in our DFT code, 8 runs (152 atoms): 80 to 392 s each on 8 vCPUs (AMD EPYC).", "rough r²SCAN bands, with their saddles and descents, in our DFT code, 54 runs (152 atoms): 104 to 1,528 s each on 8 vCPUs (AMD EPYC, Intel Xeon).", "r²SCAN saddle search and single point, in our DFT code, 6 runs (152 atoms): 208 to 455 s each on 8 vCPUs (AMD EPYC, Intel Xeon).", "HSE06 saddle search and single point, in our DFT code, 2 runs (152 atoms): 40 to 52 s each on one H200.", "a rough r²SCAN saddle and its descents, in our DFT code (152 atoms): 304 s on 4 vCPUs (AMD EPYC).", "single points in HSE06, DD-PBE0, HISS, with the search for lower states, in our DFT code, 5 runs (152 atoms): 34 to 46 s each on one H100.", "HSE06 saddle search and single point, in our DFT code, 3 runs (152 atoms): 25 to 36 s each on one H100.", "r²SCAN relaxation and single point, in our DFT code, 4 runs (152 atoms): 136 to 225 s each on 8 vCPUs (AMD EPYC, Intel Xeon).", "HSE06 relaxation and single point, in our DFT code, 2 runs (152 atoms): 24 to 40 s each on one H100.", "the whole cell's rough r²SCAN force constants, by finite differences, in our DFT code, 3 runs (152 atoms): 125 to 133 s each on one H200.", "the whole cell's rough r²SCAN force constants, by finite differences, in our DFT code, 9 runs (152 atoms): 140 to 181 s each on one H100.", "single points in HSE06, DD-PBE0, HISS, with the search for lower states, in our DFT code, 3 runs (152 atoms): 33 to 37 s each on one H200.", "HSE06 relaxation and single point, in our DFT code, 2 runs (152 atoms): 17 to 24 s each on one H200.", "rough r²SCAN bands, with their saddles and descents, in our DFT code, 2 runs (152 atoms): 26 to 31 s each on one H100.", "single points in r²SCAN, HSE06, DD-PBE0, HISS, with the search for lower states, in our DFT code, 8 runs (152 atoms): 38 to 73 s each on one H100."]}